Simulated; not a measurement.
{"series": "Selective deposition: Mo(cht)(CO)₃ [tricarbonyl(cycloheptatriene)molybdenum] on a layer of each inhibitor on bare W(110)", "what_changes": "the inhibitor", "about": "These values are gathered from the members' own records, and the series may have further members that aren't given here. A pair of members is compared in the methods that have both. The methods disagree on it if two put it in opposite orders, each by more than any stated margin, and it's otherwise too close to tell if one is within that margin. Signs are counted likewise. A percentage is null where the mean size is within the margin. Agreement between methods doesn't show that they're right.", "quantities": [{"quantity": "the whole precursor's adsorption energy on the full layer, in eV", "methods_and_checks": ["Plane-wave PAW DFT on slabs in the DFT code. Learned potentials proposed the structures, r²SCAN+rVV10 converged them, and any other method is a single point on those. Energies have no zero-point terms. Each member has the fastest of its searched reactions, by transition-state theory at 250 °C and 10 Pa, so the sort can change along the series. A product can fall back until its by-product leaves, or until a further step uses it up, which is assumed to take a second. An H atom that splits off an arriving molecule on a metal is assumed not to return. The layer is one packing in a small periodic cell, on an ideal slab, and a missing molecule repeats in every cell. A real layer has a range of gaps, and boundaries and dirt, and can spread aside to make room. A co-reactant can also change it, as by hydrolysing a silane's remaining ligands. So these numbers don't say whether a real film grows. No barrier in a layer has been checked against a measurement. Forty cases on layers were searched again, from another seed and with twice the effort. In r²SCAN+rVV10, 76 bound states moved by 0.06 eV on average (5% of the binding), and three were lower by 0.2 to 0.9 eV. 126 reactions' tops moved by 0.15 eV (13% of their mean distance from the gas's level): 12 were lower by 0.2 to 1.3 eV, and 14 higher by 0.2 to 1.0. So the fastest rate at 250 °C moved over a hundredfold on 17 of 75 faces. Both searches share their potentials and their rules for sites, and can miss the same path. These are calculated steps on ideal slabs, and no forecast of whether or where a film grows, even where the methods agree. A rule that we built on such steps called 22 of 50 published cases of selective deposition rightly (44%), where always saying “no selectivity” gets 25."], "members": [{"member": "AcOH [acetic acid]", "r²SCAN+rVV10": -0.67, "rev-vdW-DF2": -0.57, "optB88-vdW": -0.78}, {"member": "EtOH [ethanol]", "r²SCAN+rVV10": -0.63, "rev-vdW-DF2": -0.52, "optB88-vdW": -0.74}, {"member": "Hacac [acetylacetone (enol)]", "r²SCAN+rVV10": -0.66, "rev-vdW-DF2": -0.53, "optB88-vdW": -0.75}, {"member": "Si(nPr)(OMe)₃ [trimethoxy(propyl)silane]", "r²SCAN+rVV10": -0.88, "rev-vdW-DF2": -0.77, "optB88-vdW": -1.07}, {"member": "SiMe₂(NMe₂)₂ [bis(dimethylamino)dimethylsilane]", "note": "It binds more strongly beyond a barrier to its entry.", "r²SCAN+rVV10": -0.62, "rev-vdW-DF2": -0.51, "optB88-vdW": -0.73}, {"member": "SiMe₃(NMe₂) [(dimethylamino)trimethylsilane]", "r²SCAN+rVV10": -0.64, "rev-vdW-DF2": -0.54, "optB88-vdW": -0.8}]}, {"quantity": "the energy of the fastest reaction's top on the full layer, from the reactants, in eV"}, {"quantity": "the whole precursor's adsorption energy on the layer with one molecule missing, in eV", "methods_and_checks": ["Plane-wave PAW DFT on slabs in the DFT code. Learned potentials proposed the structures, r²SCAN+rVV10 converged them, and any other method is a single point on those. Energies have no zero-point terms. Each member has the fastest of its searched reactions, by transition-state theory at 250 °C and 10 Pa, so the sort can change along the series. A product can fall back until its by-product leaves, or until a further step uses it up, which is assumed to take a second. An H atom that splits off an arriving molecule on a metal is assumed not to return. The layer is one packing in a small periodic cell, on an ideal slab, and a missing molecule repeats in every cell. A real layer has a range of gaps, and boundaries and dirt, and can spread aside to make room. A co-reactant can also change it, as by hydrolysing a silane's remaining ligands. So these numbers don't say whether a real film grows. No barrier in a layer has been checked against a measurement. Forty cases on layers were searched again, from another seed and with twice the effort. In r²SCAN+rVV10, 76 bound states moved by 0.06 eV on average (5% of the binding), and three were lower by 0.2 to 0.9 eV. 126 reactions' tops moved by 0.15 eV (13% of their mean distance from the gas's level): 12 were lower by 0.2 to 1.3 eV, and 14 higher by 0.2 to 1.0. So the fastest rate at 250 °C moved over a hundredfold on 17 of 75 faces. Both searches share their potentials and their rules for sites, and can miss the same path. These are calculated steps on ideal slabs, and no forecast of whether or where a film grows, even where the methods agree. A rule that we built on such steps called 22 of 50 published cases of selective deposition rightly (44%), where always saying “no selectivity” gets 25."], "members": [{"member": "AcOH [acetic acid]", "r²SCAN+rVV10": -0.54, "optB88-vdW": -0.65}, {"member": "EtOH [ethanol]", "note": "It binds more strongly beyond a barrier to its entry.", "r²SCAN+rVV10": -0.53, "rev-vdW-DF2": -0.33, "optB88-vdW": -0.52}, {"member": "Hacac [acetylacetone (enol)]", "r²SCAN+rVV10": -4.14, "rev-vdW-DF2": -3.54, "optB88-vdW": -3.34}, {"member": "Si(nPr)(OMe)₃ [trimethoxy(propyl)silane]", "rev-vdW-DF2": -4.95, "optB88-vdW": -4.77}, {"member": "SiMe₂(NMe₂)₂ [bis(dimethylamino)dimethylsilane]", "r²SCAN+rVV10": -5.35, "rev-vdW-DF2": -4.59, "optB88-vdW": -4.32}, {"member": "SiMe₃(NMe₂) [(dimethylamino)trimethylsilane]", "r²SCAN+rVV10": -5.9, "rev-vdW-DF2": -5.24, "optB88-vdW": -5.09}]}, {"quantity": "the energy of the fastest reaction's top on the layer with one molecule missing, from the reactants, in eV"}]}